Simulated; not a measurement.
{"property": "local vibrational modes of a defect", "host": "α-Al₂O₃", "formula": "Al2O3", "defect": "C on a site of O paired with N on a site of O", "symbol": "C_O–N_O", "charge": "-1", "space_group_of_the_host": "R-3c", "series": ["Local modes of C on a site of O paired with another defect, in α-Al₂O₃", "Local modes of C_O–N_O in α-Al₂O₃, by charge", "Local modes of C_O–N_O(-1) across hosts"], "method": "Every value is calculated by DFT, and not measured, in the plane-wave PAW program VASP 6.6.1, and is in the meta-GGA r²SCAN unless it's under another method's name. The cell has 80 sites, on the lattice of r²SCAN in our DFT code, with one mean-value k-point, a cutoff of 500 eV and the PAW files Al, C_GW_new, N_GW_new and O_GW_new. Its charge has a uniform background, and its forces no correction for that. Each run began with a rough one in PBEsol, from neutral atoms, whose mismatch in charge can set off a BRMIX warning there. The form and spin that it starts from were the lowest at this charge in HSE06, in a search of many sites, shapes and spins in our DFT code, on an earlier build, in which this charge is stable for some Fermi levels. That leaves out states whose carrier spreads into the host's bands. Such a search misses a lower form in about 4% of cases. r²SCAN relaxed that start, and moved each light atom (C#1 and N#2) by ±0.02 Å along three axes. The other force constants began as the perfect supercell's in r²SCAN, with guessed springs for new bonds. Those that a local mode needs were then calculated, by further moves along it, until at least 95% of it lay along calculated moves. That analysis is by our own code. To compare methods, the screened hybrid HSE06 and the GGAs PBEsol and RPBE were each set to relax the defect in that cell, and to move it there along the highest of those modes, up to three (only the highest of a degenerate set), allowing for a small change in their shape. All keep that one lattice. Each method's own would change its values. There is no dispersion term, spin–orbit coupling, temperature or zero-point expansion of the lattice.", "lab_check": "For modes of heavier atoms, r²SCAN passed a check against 45 measured lines in semiconductors, with none in an oxide. It found no mode for one. Its harmonic values of the rest were 2.0% off on average and 9% at worst, and its changes between defects in one host were 8% off, with the right sign in 269 of the 270 that were over 3%. HSE06 was about 2% off, and PBEsol and RPBE 3 to 4% too low. Over both H and heavier atoms, 45 isotope shifts were 4.6% off. Most of the measured lines were read in abstracts, reviews and tables, and no mode in a gap of the host's bands was among them.", "known_error": "In 95 defects in oxides, nitrides and other crystals with wide gaps, a cell of about twice this size changed local modes by 0.5% on average and 2.6% at most, but for one that relaxed otherwise. A 2×2×2 k-mesh changed those of about 120 defects by 0.2% on average and 3% at most. Harder PAW files at 950 eV changed 115 defects' modes by 0.5% on average and 7% at most. Moving every atom changed three defects' by at most 0.2%. A mode near a band's edge can count as local in one cell and not in another, and one can be missed if it's weakly localised, above all in a gap, or if it lies mostly on a displaced neighbour. Under 1,000 cm⁻¹ HSE06's values, which come from its forces, are now and then rough. ", "definitions": "A local mode here lies outside the perfect crystal's phonon bands (over 1% above their top, or in a gap and 2.5% clear of them), and has at least 30% of its kinetic energy on the light atoms and their neighbours. The defect's other atoms may have modes of their own, which are given apart, and only where they were calculated and lie over 2% above the bands. The point group is that of the atoms within about 3 Å of the defect, to 0.05 Å. Modes that it makes degenerate are given as one, at their mean, since the cell's shape and its k-points can split them, and can lower the point group too. Wavenumbers are harmonic unless they're called anharmonic, and are for each element's commonest isotope. Whether a mode shows in infrared absorption or Raman scattering isn't calculated. A light atom's force constants and own wavenumbers are with every other atom held, along its three principal axes, and aren't lines of a spectrum. Its quartiles are those of the wavenumbers among which its kinetic energy along that axis is shared once all atoms move. Inside the host's bands these are rough, since they rest mostly on the perfect crystal's force constants, and are no sharp lines. A small v is a vacancy.", "structure_in_r²SCAN": {"shape": "One C lies 0.36 Å from a 4-fold site of O, with 1 N at 1.86 Å and 4 Al at 1.89 to 2.08 Å. One N lies 0.53 Å from a 4-fold site of O, with 3 Al at 1.83 to 1.91 Å and 1 C at 1.86 Å. Those two atoms are 1.86 Å apart.", "point_group": "C1", "atoms_Å": {"C#1": "0.000 0.000 0.000", "N#2": "-0.629 0.945 -1.471", "Al#3": "1.157 1.079 -1.107", "Al#4": "-1.409 -0.281 -2.649", "Al#5": "-1.535 -0.243 1.082", "Al#6": "-1.360 2.425 -0.502", "Al#7": "0.896 -1.616 -0.623", "Al#8": "0.826 1.194 1.491"}, "largest_force_left_eV/Å": 0.004}, "electrons_in_r²SCAN": {"net_spin_μB": 0, "least_gap_within_one_spin_at_the_k_point_eV": 3.81, "energies_of_other_net_spins_above_it_unrelaxed_eV": {"2 μB": 3.12}}, "top_of_the_host's_phonon_bands_in_r²SCAN": "877 cm⁻¹, from the force constants of a perfect cell of 190 sites. Those lack the long-range field of the longest longitudinal optical waves, which may lie higher, or in a gap. Without that field a gap among the optical bands can also close, and a mode in it then isn't listed.", "local_modes": [{"r²SCAN_wavenumber_cm⁻¹": 992, "degeneracy": 1, "lies": "13% above the host's phonon bands", "shares_of_its_kinetic_energy": {"C#1": 0.76, "Al#5": 0.08, "Al#3": 0.05, "N#2": 0.02}, "moves_for_a_longest_of_1": {"C#1": "0.79 0.06 -0.62", "N#2": "0.13 0.06 0.07", "Al#3": "-0.14 -0.09 0.05", "Al#5": "-0.18 -0.02 0.12", "Al#7": "-0.04 0.04 0.04"}, "changes_of_bonds_with_those_moves": {"C#1–N#2": -0.32, "C#1–Al#5": 1.22, "C#1–Al#3": -1.02, "C#1–Al#7": -0.57, "C#1–Al#8": 0.11, "N#2–Al#3": -0.27, "N#2–Al#4": 0.16}, "direction_of_C#1's_move": "52° from the c axis", "isotopes_in_r²SCAN": [{"change": "¹³C in place of ¹²C at C#1", "wavenumber_cm⁻¹": 963, "shift_cm⁻¹": -28.8}, {"change": "¹⁵N in place of ¹⁴N at N#2", "wavenumber_cm⁻¹": 991, "shift_cm⁻¹": -0.6}], "by_method_cm⁻¹": {"r²SCAN": 992, "HSE06": 994, "PBEsol": 982, "RPBE": 990}, "methods'_range_as_%_of_their_mean": 1.2}], "light_atoms_in_r²SCAN": [{"atom": "C#1", "neighbours_Å": {"N#2": 1.858, "Al#5": 1.893, "Al#3": 1.931, "Al#7": 1.95, "Al#8": 2.081}, "principal_axes": [{"axis": "0.79 0.02 -0.62", "force_constant_eV/Å²": 36.7, "own_wavenumber_cm⁻¹": 913, "quartiles_cm⁻¹": [990, 990, 990]}, {"axis": "0.16 0.96 0.24", "force_constant_eV/Å²": 25.5, "own_wavenumber_cm⁻¹": 761, "quartiles_cm⁻¹": [700, 810, 860]}, {"axis": "0.60 -0.28 0.75", "force_constant_eV/Å²": 10.2, "own_wavenumber_cm⁻¹": 482, "quartiles_cm⁻¹": [390, 470, 550]}]}, {"atom": "N#2", "neighbours_Å": {"Al#3": 1.828, "C#1": 1.858, "Al#4": 1.87, "Al#6": 1.914}, "principal_axes": [{"axis": "-0.59 -0.60 -0.55", "force_constant_eV/Å²": 31.5, "own_wavenumber_cm⁻¹": 783, "quartiles_cm⁻¹": [720, 870, 870]}, {"axis": "-0.80 0.51 0.30", "force_constant_eV/Å²": 23.9, "own_wavenumber_cm⁻¹": 682, "quartiles_cm⁻¹": [560, 730, 770]}, {"axis": "-0.10 -0.62 0.78", "force_constant_eV/Å²": 7.9, "own_wavenumber_cm⁻¹": 392, "quartiles_cm⁻¹": [270, 340, 430]}]}], "bonds_by_method_Å": {"C#1–N#2": {"r²SCAN": 1.858, "HSE06": 1.767, "PBEsol": 1.77, "RPBE": 1.823}, "mean from N#2 to Al#3 and Al#4": {"r²SCAN": 1.849, "HSE06": 1.849, "PBEsol": 1.853, "RPBE": 1.849}}, "host_crystal": {"primitive_cell_Å": ["-4.7596 0.0000 0.0000", "2.3798 -4.1219 0.0000", "-2.3798 1.3740 4.3321"], "supercell_matrices": {"80 sites": [[-2, -2, 0], [-2, 0, 0], [0, 0, -2]]}}, "run_times": ["r²SCAN relaxation, force constants and local modes, in VASP, in the small cell (80 atoms): 3,806 s on 16 vCPUs (AMD EPYC).", "HSE06 relaxation and displacements, in VASP, in the small cell (80 atoms): 1,078 s on 16 vCPUs (AMD EPYC).", "PBEsol relaxation and displacements, in VASP, in the small cell (80 atoms): 329 s on 16 vCPUs (Intel Xeon).", "RPBE relaxation and displacements, in VASP, in the small cell (80 atoms): 236 s on 16 vCPUs (AMD EPYC).", "r²SCAN single point at another spin, in VASP, in the small cell (80 atoms): 87 s on 16 vCPUs (AMD EPYC)."]}